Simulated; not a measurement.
{"material": "P-62m Pt₂Ge(10-10) on C2/c MgGeO₃(110)", "family": "metals on semiconductors and insulators", "design": {"substrate": "MgGeO3", "film": "Pt2Ge", "fit": 1}, "method": "One abrupt interface between two stoichiometric slabs in vacuum, at 0 K, with the film strained to the substrate. Indices are on the axes of each space group's standard setting. Each crystal was relaxed beforehand in r²SCAN+rVV10 in VASP. The learned potential PET-MAD ranked its faces and endings, and with D3 chose the arrangement, and but for magnetic metals and some other magnets set the film's thinning and inner displacements and each slab's far face, which DFT holds as they are. r²SCAN+rVV10 in our DFT code (PAW, 480 eV, dipole correction) relaxed up to 6 Å on each side of the interface, and the same atoms of each slab alone, for up to three pairs of endings. The values are those of the pair with the highest work of separation less the cost of its two cuts, which is the potential's less what the bare slabs gain in DFT. Band edges are those of the unstrained bulk crystals in HSE06, plus any spin–orbit shift from r²SCAN in VASP, lined up by the atoms' potentials in each slab's middle, and followed to the interface along any field there.", "check_against_measurements": {"summary": "The barriers were compared with published measurements on 249 pairs, whatever face was measured and with a pair's two barriers related by its measured gap, and were 0.45 eV off for electrons and 0.53 for holes (root mean square), with the largest misses on wide gaps. Their differences between two substrates under one metal beat predicting none, though for electrons only narrowly without the gaps of over 5 eV, but those between two metals on one substrate didn't: they were 0.44 eV off against 0.38, though 70% of those measured at 0.2 eV or more had the right sign. The works were compared with those of 62 pairs, mostly from liquid drops on ceramics or glass and then raised by 28% (the median by which the solid metals' calculated surface energies exceed their liquids' measured surface tensions), and were 0.76 J/m² too high on average, most of all on nitrides, SiC and diamond, and their differences were worse than predicting none (1.04 against 0.54 J/m²). The dipole is unchecked. Where two metals' barriers were calculated to differ by 0.65 eV or more, the measured difference was typically a third of that, so a ranking of metals is the calculation's, and may not hold in real contacts. The 25 electron barriers that were calculated at 0.6 eV or less, with 1.5 eV or more for holes, were 0.5 eV too low on average. About a fifth of the library was added after this comparison: most of its magnets, ordered alloys and semimetals, every crystal of over 24 atoms, and those with Pr, Nd or a noble gas. Eleven electron barriers with those metals, seven of them Cr's, were then 0.77 eV off, or 0.43 without Cr on BN, which was 2.2 eV too low. Three more were stopped unfinished.", "properties": {"electron barrier": {"bar": "missed, with an error in a change of substrate of 0.63 eV, against a bar of 0.40 and 1.31 for predicting no change", "least_change_taken_as_resolved": "0.65 eV"}, "hole barrier": {"bar": "missed, with an error in a change of substrate of 0.80 eV, against a bar of 0.40 and 1.71 for predicting no change", "least_change_taken_as_resolved": "0.8 eV"}}, "failed": {"a barrier's change between two metals on one substrate": "an error of 0.44 eV, against a bar of 0.40 and 0.38 for predicting no change", "work of separation": "an error in a change of 1.04 J/m², against a bar of 0.45 and 0.54 for predicting no change"}}, "known_limit": "Against measurements of liquid metals on crystals with a gap, this method's works of separation did worse than predicting no change. They are those of ideal, clean faces, and can be many times the measured ones, above all on diamond, SiC and nitrides.", "warnings": ["Nothing tests how far the two crystals would react in time, or whether this interface could be grown. Other faces, endings or oxygen contents can give very different values."], "caution": "Some of these results are doubtful; see the notes after them.", "substrate": {"formula": "MgGeO3", "space_group": "C2/c", "lattice_lengths_A": [9.559, 8.865, 5.145], "face": "(110)", "cells_in_the_ending": 1, "outer_planes_before_relaxing": "O, MgO at 0.6 Å, GeO at 1.2 Å, MgO at 1.6 Å", "on_the_relaxed_bare_face": "each element's outermost atom lies at a depth of 0.0 Å for O, 0.7 Å for Mg and 1.0 Å for Ge", "hse06_gap_eV": 4.59, "r2scan_rvv10_gap_without_spin_orbit_coupling_eV": 3.4, "spin_orbit_coupling_included": true, "bare_ionisation_energy_eV": 8.17, "bare_electron_affinity_eV": 3.58}, "film": {"formula": "Pt2Ge", "space_group": "P-62m", "lattice_lengths_A": [6.712, 6.712, 3.548], "face": "(10-10)", "cells_in_the_ending": 1, "outer_planes_before_relaxing": "PtGe, Pt at 0.6 Å, Pt₂Ge at 2.2 Å", "on_the_relaxed_bare_face": "each element's outermost atom lies at a depth of 0.0 Å for Ge and 0.7 Å for Pt", "note": "The lattice lengths are the unstrained crystal's, and the bare levels the strained film's.", "bare_work_function_eV": 5.01}, "fit": "4 cells of Pt₂Ge(10-10) on 3 of MgGeO₃(110), with [1-213] along [1-12], in 99.7 Å² and 252 atoms; the film is strained by +3.2% and +1.5% in the plane and −3.6% along its normal", "values": {"electron_barrier_eV": 0.85, "hole_barrier_eV": 3.74, "work_of_separation_J_per_m2": 0.83, "shortest_distance_across_A": 1.92, "interface_dipole_eV": 0.58}, "standard_errors": {}, "definitions": {"electron_barrier_eV": "The substrate's conduction edge less the Fermi level.", "hole_barrier_eV": "The Fermi level less the substrate's valence edge.", "work_of_separation_J_per_m2": "The energy to part the interface into two relaxed slabs, with the film still strained.", "shortest_distance_across_A": "The shortest distance between an atom of the substrate and one of the film.", "interface_dipole_eV": "How far joining raises the film's levels against the substrate's, from where a common vacuum level puts them."}, "search": ["the learned potential PET-MAD, with D3's dispersion, relaxed 32 placings, and has a work of separation of 0.88 J/m² for this one", "MgGeO₃ ends, before relaxing and in one cell of its face, in O, MgO at 0.6 Å, GeO at 1.2 Å, MgO at 1.6 Å", "Pt₂Ge ends, before relaxing and in one cell of its face, in PtGe, Pt at 0.6 Å, Pt₂Ge at 2.2 Å"], "other_endings": [], "bonding": "shortest distance across 1.92 Å (Ge–O, the film's atom first); contacts within 1.17 times their covalent radii and 0.7 Å of both atoms' shortest: Ge–O 2.0 per nm² at 1.92–2.17 Å, Pt–O 1.0 per nm² at 2.21 Å, Pt–Mg 4.0 per nm² at 2.75–3.07 Å", "structure": {"cell_A": [[4.278, 6.461, 0.0], [-11.158, 6.461, 0.0], [0.0, 0.0, 44.8]], "symbols": "O Mg O Ge O Mg O O Ge O O Ge O O Mg O Ge O Mg O O Mg O Ge O Mg O O Ge O O Ge O O Mg O Ge O Mg O O Mg O Ge O Mg O O Ge O O Ge O O Mg O Ge O Mg O O Mg O Ge O Mg O O Ge O O Ge O O Mg O Ge O Mg O O Mg O Ge O Mg O O Ge O O Ge O O Mg O Ge O Mg O O Mg O Ge O Mg O O Ge O O Ge O O Mg O Ge O Mg O O Mg O Ge O Mg O O Ge O O Ge O O Mg O Ge O Mg O O Mg O Ge O Mg O O Ge O O Ge O O Mg O Ge O Mg O O Mg O Ge O Mg O O Ge O O Ge O O Mg O Ge O Mg O Pt Ge Pt Pt Pt Ge Pt Ge Pt Pt Ge Pt Pt Pt Ge Pt Ge Pt Pt Ge Pt Pt Pt Ge Pt Ge Pt Pt Ge Pt Pt Pt Ge Pt Ge Pt Pt Ge Pt Pt Pt Ge Pt Ge Pt Pt Ge Pt Pt Pt Ge Pt Ge Pt Pt Ge Pt Pt Pt Ge Pt Ge Pt Pt Ge Pt Pt Pt Ge Pt Ge Pt", "substrate_atoms": 180, "positions_from_the_learned_potential_A": [[-6.72, 6.32, 7.14], [-2.28, 7.99, 7.8], [-3.03, 9.89, 7.77], [-6.63, 4.98, 8.17], [-4.0, 7.48, 8.5], [-4.66, 9.32, 8.93], [-5.78, 11.16, 8.75], [-1.26, 8.43, 9.44], [-9.21, 6.11, 9.53], [-7.52, 5.46, 9.73], [-3.72, 9.28, 10.74], [-2.02, 8.7, 10.94], [-4.78, 6.4, 11.06], [-6.3, 10.12, 11.62], [-6.48, 5.56, 11.68], [-2.13, 7.45, 12.14], [-4.61, 9.87, 12.19], [-8.14, 4.87, 12.6], [-3.89, 6.66, 12.9], [-4.71, 8.56, 13.32], [-6.51, 12.34, 13.65], [-1.31, 7.77, 14.08], [-2.21, 9.57, 14.37], [-6.6, 11.04, 14.81], [-3.07, 6.98, 14.81], [-3.89, 8.86, 15.23], [-4.9, 10.77, 15.36], [-5.57, 7.96, 15.89], [-8.31, 5.74, 16.04], [-6.61, 5.17, 16.28], [-2.87, 8.88, 17.14], [-1.17, 8.31, 17.38], [-9.06, 6.09, 17.54], [-5.45, 9.75, 18.06], [-6.46, 11.66, 18.2], [-1.27, 7.08, 18.61], [-3.75, 9.48, 18.61], [-7.27, 4.49, 19.05], [-8.17, 6.28, 19.35], [-3.84, 8.18, 19.77], [-5.64, 11.96, 20.1], [-5.59, 7.4, 20.53], [-1.34, 9.19, 20.82], [-5.73, 10.65, 21.22], [-2.21, 6.61, 21.32], [-3.02, 8.5, 21.69], [-4.06, 10.4, 21.85], [-4.7, 7.62, 22.36], [-7.45, 5.37, 22.51], [-6.63, 11.21, 22.69], [-2.01, 8.53, 23.65], [-5.44, 7.94, 23.86], [-8.18, 5.67, 24.03], [-4.6, 9.36, 24.62], [-5.61, 11.25, 24.49], [-5.54, 6.63, 24.96], [-2.88, 9.1, 25.16], [-6.38, 4.13, 25.51], [-7.22, 5.99, 25.79], [-2.8, 7.8, 26.28], [3.57, 6.32, 7.14], [-7.42, 7.99, 7.8], [-8.18, 9.89, 7.77], [-7.5, 11.44, 8.17], [-9.14, 7.48, 8.5], [1.35, 2.86, 8.93], [0.24, 4.7, 8.75], [-6.4, 8.43, 9.44], [1.08, 6.11, 9.53], [2.77, 5.46, 9.73], [-8.86, 9.28, 10.74], [-7.17, 8.7, 10.94], [-9.93, 6.4, 11.06], [-0.29, 3.66, 11.62], [-7.35, 12.02, 11.68], [-7.27, 7.45, 12.14], [1.4, 3.4, 12.19], [2.15, 4.87, 12.6], [-9.03, 6.66, 12.9], [1.31, 2.1, 13.32], [-0.5, 5.88, 13.65], [-6.46, 7.77, 14.08], [-7.35, 9.57, 14.37], [-0.59, 4.58, 14.81], [-8.21, 6.98, 14.81], [-9.03, 8.86, 15.23], [1.11, 4.31, 15.36], [0.44, 1.5, 15.89], [1.98, 5.74, 16.04], [-7.47, 11.63, 16.28], [-8.02, 8.88, 17.14], [-6.32, 8.31, 17.38], [1.23, 6.09, 17.54], [0.57, 3.29, 18.06], [-0.45, 5.2, 18.2], [-6.41, 7.08, 18.61], [-8.89, 9.48, 18.61], [-8.14, 10.95, 19.05], [2.13, 6.28, 19.35], [-8.98, 8.18, 19.77], [0.37, 5.5, 20.1], [0.42, 0.93, 20.53], [-6.49, 9.18, 20.81], [0.26, 4.19, 21.22], [-7.35, 6.6, 21.3], [-8.17, 8.49, 21.67], [1.94, 3.92, 21.82], [-9.85, 7.62, 22.35], [2.84, 5.33, 22.47], [-0.62, 4.76, 22.69], [-7.15, 8.56, 23.62], [0.55, 1.45, 23.85], [2.12, 5.56, 24.02], [1.39, 2.88, 24.61], [0.35, 4.79, 24.48], [-10.7, 6.58, 24.93], [-8.06, 9.04, 25.1], [-7.19, 10.5, 25.59], [3.05, 5.95, 25.7], [-8.04, 7.76, 26.23], [-1.58, 6.32, 7.14], [-1.41, 1.53, 7.8], [-2.16, 3.43, 7.77], [-1.49, 4.98, 8.17], [1.15, 7.48, 8.5], [-3.79, 2.86, 8.93], [-4.91, 4.7, 8.75], [-0.39, 1.97, 9.44], [-4.07, 6.11, 9.53], [-2.38, 5.46, 9.73], [-2.85, 2.82, 10.74], [-1.16, 2.24, 10.94], [0.36, 6.4, 11.06], [-5.44, 3.66, 11.62], [-1.33, 5.56, 11.68], [-1.26, 0.99, 12.14], [-3.75, 3.4, 12.19], [-3.0, 4.87, 12.6], [1.26, 6.66, 12.9], [0.44, 8.56, 13.32], [-5.64, 5.88, 13.65], [-0.45, 1.31, 14.08], [-1.34, 3.11, 14.37], [-5.73, 4.58, 14.81], [2.08, 6.98, 14.81], [-3.02, 2.4, 15.23], [-4.03, 4.31, 15.36], [-0.42, 7.96, 15.89], [-3.16, 5.74, 16.04], [-1.46, 5.17, 16.28], [-2.01, 2.42, 17.14], [-0.31, 1.85, 17.38], [-3.91, 6.09, 17.54], [-4.58, 3.29, 18.06], [-5.59, 5.2, 18.2], [-0.4, 0.62, 18.61], [-2.88, 3.01, 18.61], [-2.13, 4.49, 19.05], [-3.02, 6.28, 19.35], [1.31, 8.18, 19.77], [-4.77, 5.5, 20.1], [-0.45, 7.4, 20.53], [-0.49, 2.72, 20.8], [-4.87, 4.19, 21.23], [2.94, 6.6, 21.3], [-2.16, 2.03, 21.67], [-3.2, 3.95, 21.86], [0.45, 7.62, 22.37], [-2.32, 5.38, 22.53], [-5.76, 4.78, 22.69], [-1.14, 2.09, 23.6], [-0.32, 7.93, 23.87], [-3.01, 5.64, 24.09], [-3.76, 2.92, 24.6], [-4.79, 4.82, 24.49], [-0.34, 6.61, 24.97], [-2.03, 2.71, 25.05], [-1.21, 4.11, 25.57], [-1.98, 6.02, 25.88], [-1.98, 1.3, 26.07], [-1.88, 3.12, 37.64], [-1.17, 5.57, 37.66], [1.12, 6.8, 37.31], [-1.39, 7.53, 36.01], [-0.86, 1.58, 35.55], [-3.4, 2.29, 35.81], [0.87, 6.67, 34.24], [0.5, 2.38, 33.82], [-2.44, 2.81, 33.5], [-1.14, 7.66, 32.3], [1.39, 7.4, 31.86], [-0.53, 2.04, 31.69], [-2.83, 2.82, 30.16], [0.21, 5.98, 30.1], [0.1, 3.99, 28.48], [-0.52, 1.75, 29.01], [1.79, 7.45, 27.87], [-0.42, 8.1, 28.35], [4.12, 6.35, 37.64], [0.55, 2.34, 37.66], [-8.32, 10.03, 37.31], [0.33, 4.3, 36.01], [-6.02, 11.27, 35.55], [2.6, 5.52, 35.81], [-8.56, 9.9, 34.24], [-8.94, 5.61, 33.82], [3.56, 6.04, 33.5], [0.63, 4.47, 32.4], [-7.88, 10.36, 31.96], [-5.64, 11.59, 31.53], [3.03, 5.99, 30.69], [1.82, 3.01, 30.14], [-9.73, 6.97, 29.77], [-4.71, 11.62, 28.14], [-6.83, 10.62, 27.69], [2.2, 5.13, 28.26], [-5.32, 9.58, 37.64], [-8.89, 5.57, 37.66], [-6.6, 6.8, 37.31], [-9.11, 7.53, 36.01], [-4.3, 8.04, 35.55], [-6.84, 8.75, 35.81], [-6.84, 6.67, 34.24], [-2.94, 8.84, 33.82], [-5.88, 9.28, 33.5], [-9.0, 7.65, 32.34], [-5.92, 7.03, 32.04], [-3.8, 8.28, 31.65], [-6.33, 9.02, 30.56], [-7.4, 6.32, 30.27], [-4.04, 10.26, 30.1], [-3.26, 8.89, 28.25], [-5.29, 7.46, 28.32], [-7.48, 8.4, 28.27], [-3.6, 6.35, 37.64], [-2.89, 8.8, 37.66], [-4.88, 3.57, 37.31], [-7.39, 4.3, 36.01], [-2.58, 4.81, 35.55], [-5.12, 5.52, 35.81], [-5.12, 3.44, 34.24], [-1.22, 5.61, 33.82], [-4.16, 6.04, 33.5], [-7.24, 4.45, 32.43], [-4.2, 3.99, 32.04], [-2.01, 5.03, 31.61], [-4.34, 6.0, 30.13], [-5.74, 3.33, 30.33], [-2.11, 7.21, 29.98], [-2.02, 5.13, 28.61], [-4.08, 3.98, 28.11], [-6.18, 5.15, 28.18]], "relaxed_positions_A": [[-6.72, 6.32, 7.14], [-2.28, 7.99, 7.8], [-3.03, 9.89, 7.77], [-6.63, 4.98, 8.17], [-4.0, 7.48, 8.5], [-4.66, 9.32, 8.93], [-5.78, 11.16, 8.75], [-1.26, 8.43, 9.44], [-9.21, 6.11, 9.53], [-7.52, 5.46, 9.73], [-3.72, 9.28, 10.74], [-2.02, 8.7, 10.94], [-4.78, 6.4, 11.06], [-6.3, 10.12, 11.62], [-6.48, 5.56, 11.68], [-2.13, 7.45, 12.14], [-4.61, 9.87, 12.19], [-8.14, 4.87, 12.6], [-3.89, 6.66, 12.9], [-4.71, 8.56, 13.32], [-6.51, 12.34, 13.65], [-1.31, 7.77, 14.08], [-2.21, 9.57, 14.37], [-6.6, 11.04, 14.81], [-3.07, 6.98, 14.81], [-3.89, 8.86, 15.23], [-4.9, 10.77, 15.36], [-5.57, 7.96, 15.89], [-8.31, 5.74, 16.04], [-6.61, 5.17, 16.28], [-2.87, 8.88, 17.14], [-1.17, 8.31, 17.38], [-9.06, 6.09, 17.54], [-5.45, 9.75, 18.06], [-6.46, 11.66, 18.2], [-1.27, 7.08, 18.61], [-3.75, 9.48, 18.61], [-7.27, 4.49, 19.05], [-8.17, 6.28, 19.35], [-3.84, 8.18, 19.77], [-5.64, 11.96, 20.1], [-5.59, 7.4, 20.53], [-1.34, 9.19, 20.8], [-5.73, 10.64, 21.23], [-2.21, 6.6, 21.31], [-3.01, 8.49, 21.71], [-4.05, 10.4, 21.84], [-4.71, 7.63, 22.35], [-7.45, 5.37, 22.51], [-6.62, 11.21, 22.68], [-2.02, 8.53, 23.64], [-5.45, 7.94, 23.86], [-8.19, 5.69, 24.02], [-4.6, 9.35, 24.61], [-5.61, 11.26, 24.51], [-5.57, 6.63, 24.96], [-2.89, 9.08, 25.17], [-6.42, 4.13, 25.51], [-7.26, 6.0, 25.81], [-2.8, 7.79, 26.3], [3.57, 6.32, 7.14], [-7.42, 7.99, 7.8], [-8.18, 9.89, 7.77], [-7.5, 11.44, 8.17], [-9.14, 7.48, 8.5], [1.35, 2.86, 8.93], [0.24, 4.7, 8.75], [-6.4, 8.43, 9.44], [1.08, 6.11, 9.53], [2.77, 5.46, 9.73], [-8.86, 9.28, 10.74], [-7.17, 8.7, 10.94], [-9.93, 6.4, 11.06], [-0.29, 3.66, 11.62], [-7.35, 12.02, 11.68], [-7.27, 7.45, 12.14], [1.4, 3.4, 12.19], [2.15, 4.87, 12.6], [-9.03, 6.66, 12.9], [1.31, 2.1, 13.32], [-0.5, 5.88, 13.65], [-6.46, 7.77, 14.08], [-7.35, 9.57, 14.37], [-0.59, 4.58, 14.81], [-8.21, 6.98, 14.81], [-9.03, 8.86, 15.23], [1.11, 4.31, 15.36], [0.44, 1.5, 15.89], [1.98, 5.74, 16.04], [-7.47, 11.63, 16.28], [-8.02, 8.88, 17.14], [-6.32, 8.31, 17.38], [1.23, 6.09, 17.54], [0.57, 3.29, 18.06], [-0.45, 5.2, 18.2], [-6.41, 7.08, 18.61], [-8.89, 9.48, 18.61], [-8.14, 10.95, 19.05], [2.13, 6.28, 19.35], [-8.98, 8.18, 19.77], [0.37, 5.5, 20.1], [0.42, 0.93, 20.53], [-6.49, 9.19, 20.78], [0.26, 4.19, 21.23], [-7.35, 6.6, 21.28], [-8.16, 8.48, 21.68], [1.95, 3.92, 21.8], [-9.86, 7.63, 22.33], [2.84, 5.34, 22.48], [-0.62, 4.77, 22.69], [-7.16, 8.55, 23.6], [0.54, 1.46, 23.84], [2.11, 5.59, 24.0], [1.39, 2.89, 24.58], [0.36, 4.8, 24.52], [-10.71, 6.58, 24.91], [-8.06, 9.06, 25.09], [-7.2, 10.52, 25.54], [3.05, 5.98, 25.71], [-8.03, 7.8, 26.24], [-1.58, 6.32, 7.14], [-1.41, 1.53, 7.8], [-2.16, 3.43, 7.77], [-1.49, 4.98, 8.17], [1.15, 7.48, 8.5], [-3.79, 2.86, 8.93], [-4.91, 4.7, 8.75], [-0.39, 1.97, 9.44], [-4.07, 6.11, 9.53], [-2.38, 5.46, 9.73], [-2.85, 2.82, 10.74], [-1.16, 2.24, 10.94], [0.36, 6.4, 11.06], [-5.44, 3.66, 11.62], [-1.33, 5.56, 11.68], [-1.26, 0.99, 12.14], [-3.75, 3.4, 12.19], [-3.0, 4.87, 12.6], [1.26, 6.66, 12.9], [0.44, 8.56, 13.32], [-5.64, 5.88, 13.65], [-0.45, 1.31, 14.08], [-1.34, 3.11, 14.37], [-5.73, 4.58, 14.81], [2.08, 6.98, 14.81], [-3.02, 2.4, 15.23], [-4.03, 4.31, 15.36], [-0.42, 7.96, 15.89], [-3.16, 5.74, 16.04], [-1.46, 5.17, 16.28], [-2.01, 2.42, 17.14], [-0.31, 1.85, 17.38], [-3.91, 6.09, 17.54], [-4.58, 3.29, 18.06], [-5.59, 5.2, 18.2], [-0.4, 0.62, 18.61], [-2.88, 3.01, 18.61], [-2.13, 4.49, 19.05], [-3.02, 6.28, 19.35], [1.31, 8.18, 19.77], [-4.77, 5.5, 20.1], [-0.45, 7.4, 20.53], [-0.49, 2.73, 20.79], [-4.87, 4.19, 21.24], [2.93, 6.59, 21.28], [-2.16, 2.03, 21.69], [-3.19, 3.95, 21.84], [0.44, 7.63, 22.36], [-2.32, 5.38, 22.54], [-5.76, 4.78, 22.7], [-1.15, 2.1, 23.59], [-0.32, 7.93, 23.87], [-3.02, 5.65, 24.08], [-3.75, 2.93, 24.58], [-4.8, 4.82, 24.54], [-0.35, 6.62, 24.96], [-2.03, 2.71, 25.06], [-1.22, 4.13, 25.54], [-1.99, 6.01, 25.91], [-1.97, 1.33, 26.09], [-1.86, 3.12, 37.64], [-1.15, 5.57, 37.66], [1.14, 6.8, 37.31], [-1.37, 7.53, 36.01], [-0.84, 1.58, 35.55], [-3.38, 2.29, 35.81], [0.89, 6.67, 34.24], [0.52, 2.38, 33.82], [-2.42, 2.82, 33.5], [-1.12, 7.65, 32.32], [1.46, 7.35, 31.89], [-0.51, 1.98, 31.73], [-2.81, 2.8, 30.14], [0.26, 6.04, 30.08], [0.14, 4.01, 28.39], [-0.47, 1.79, 29.03], [1.81, 7.49, 27.92], [-0.43, 8.13, 28.3], [4.14, 6.35, 37.64], [0.57, 2.34, 37.66], [-8.3, 10.03, 37.31], [0.35, 4.3, 36.01], [-6.0, 11.27, 35.55], [2.62, 5.52, 35.81], [-8.54, 9.9, 34.24], [-8.92, 5.61, 33.82], [3.58, 6.05, 33.5], [0.66, 4.45, 32.34], [-7.88, 10.34, 31.98], [-5.62, 11.56, 31.6], [3.07, 5.93, 30.67], [1.84, 3.03, 30.11], [-9.73, 6.97, 29.87], [-4.71, 11.66, 28.21], [-6.8, 10.68, 27.67], [2.22, 5.17, 28.25], [-5.29, 9.58, 37.64], [-8.87, 5.57, 37.66], [-6.58, 6.8, 37.31], [-9.09, 7.53, 36.01], [-4.28, 8.04, 35.55], [-6.82, 8.75, 35.81], [-6.82, 6.67, 34.24], [-2.92, 8.84, 33.82], [-5.86, 9.28, 33.5], [-8.93, 7.67, 32.32], [-5.92, 6.98, 32.02], [-3.81, 8.24, 31.68], [-6.33, 9.02, 30.59], [-7.3, 6.37, 30.16], [-4.01, 10.28, 30.15], [-3.37, 8.78, 28.4], [-5.4, 7.32, 28.26], [-7.5, 8.49, 28.28], [-3.58, 6.35, 37.64], [-2.87, 8.8, 37.66], [-4.86, 3.57, 37.31], [-7.37, 4.3, 36.01], [-2.56, 4.81, 35.55], [-5.1, 5.52, 35.81], [-5.1, 3.44, 34.24], [-1.2, 5.61, 33.82], [-4.14, 6.05, 33.5], [-7.19, 4.47, 32.41], [-4.19, 3.98, 32.03], [-2.0, 5.01, 31.62], [-4.33, 5.92, 30.08], [-5.7, 3.29, 30.33], [-2.11, 7.22, 30.02], [-1.97, 5.14, 28.67], [-4.0, 4.0, 28.07], [-6.19, 4.98, 28.13]], "largest_force_eV_per_A": 0.055}, "notes_on_the_results": {"warnings": ["The joined cell has rearranged, moving an atom of Ge in Pt₂Ge by 1.9 Å, and another search could end elsewhere.", "Alone, the slab of Pt₂Ge has rearranged, moving an atom of Pt by 1.7 Å, much as in the joined cell. Its bare levels are that slab's, and the work is measured against it.", "In the joined cell, through much of the slab of Pt₂Ge, some distances between neighbours have changed by about 0.3 Å beyond any strain, so it may no longer have the structure that is named."]}, "run_times": ["structure search with the learned potential PET-MAD and D3 (252 atoms): 647 s on 16 vCPUs (Intel Xeon).", "r²SCAN+rVV10 potentials and edges of a bulk crystal in our DFT code (20 atoms): 7 s on 16 vCPUs (AMD EPYC).", "HSE06 band edges of a bulk crystal in our DFT code (20 atoms): 10 s on 16 vCPUs (AMD EPYC).", "r²SCAN+rVV10 relaxation of a slab in our DFT code, 3 runs (72 to 252 atoms): 88 to 1,388 s each on 16 vCPUs (AMD EPYC).", "r²SCAN+rVV10 single point of a slab in our DFT code (252 atoms): 576 s on 60 vCPUs (Intel Xeon).", "r²SCAN+rVV10 single point of a slab in our DFT code, 2 runs (72 to 180 atoms): 187 to 318 s each on 16 vCPUs (Intel Xeon)."]}